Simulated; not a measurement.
{"series": "The cleavage of bcc Mo on (1 0 0), with guests between sites, 1 in 4 cells", "what_changes": "the guest", "about": "These values are gathered from the members' own records, and the series may have further members that aren't given here. A pair of members is compared in the methods that have both. The methods disagree on it if two put it in opposite orders, each by more than any stated margin, and it's otherwise too close to tell if one is within that margin. Signs are counted likewise. A percentage is null where the mean size is within the margin. Agreement between methods doesn't show that they're right.", "quantities": [{"quantity": "the change in the relaxed work of separation, in eV for each guest", "methods_and_checks": [{"for": ["H"], "about": "The work of separation is the energy to part the crystal at a cut, per unit area, and so is the sum of the two new faces' energies. The rigid one moves the two sides apart with no atom relaxed, and the traction is its slope with the opening. The relaxed work's change for each guest is the guest's energy on the new face less that in the crystal, which is the segregation energy in Rice and Wang's theory of embrittlement. A negative one weakens the crystal. The number of guests is fixed, as in a fast fracture, and every cell is neutral. r²SCAN relaxed a member in VASP 6.6.1 (a patched build), and any other functional is a single point on its structures, strained to its own lattice but for HSE06 and r²SCAN+rVV10. On the cases calculated so far, the main method passed its check against published measurements, most of them taken from abstracts or at second hand: against hydrogen's measured heats of adsorption on metals, less those of solution, the sign was right in 16 of 16. The size was off by 27% (0.19 eV) at the median of 16, and typically 1.3 times the measured one, and the order was right in 96% of the pairs whose measurements differ by over 30%."}, {"for": ["He", "B", "C", "N", "F"], "about": "The work of separation is the energy to part the crystal at a cut, per unit area, and so is the sum of the two new faces' energies. The rigid one moves the two sides apart with no atom relaxed, and the traction is its slope with the opening. The relaxed work's change for each guest is the guest's energy on the new face less that in the crystal, which is the segregation energy in Rice and Wang's theory of embrittlement. A negative one weakens the crystal. The number of guests is fixed, as in a fast fracture, and every cell is neutral. r²SCAN relaxed a member in VASP 6.6.1 (a patched build), and any other functional is a single point on its structures, strained to its own lattice but for HSE06 and r²SCAN+rVV10. Values of this sort haven't been checked against measurements."}], "members": [{"member": "H", "note": "From either of two starts, a single point for PBEsol's value kept under half the moments of the state that it repeats, so it may be another magnetic state's. From either of two starts, a single point for RPBE's value kept under half the moments of the state that it repeats, so it may be another magnetic state's. r²SCAN gave the host's atoms at the faces moments of up to 0.74 μB, though the crystal isn't a magnet. It tends to overstate metals' magnetism.", "r2SCAN": -1.42, "PBEsol": -1.3, "RPBE": -1.36, "r2SCAN+rVV10": -1.41}, {"member": "He", "note": "From either of two starts, a single point for PBEsol's value kept under half the moments of the state that it repeats, so it may be another magnetic state's. From either of two starts, a single point for RPBE's value kept under half the moments of the state that it repeats, so it may be another magnetic state's. r²SCAN gave the host's atoms at the faces moments of up to 0.74 μB, though the crystal isn't a magnet. It tends to overstate metals' magnetism. The guest has left the face and is nearly free. The forces there are under the relaxation's tolerance, so its height means little.", "r2SCAN": -5.36, "PBEsol": -5.18, "RPBE": -5.49, "r2SCAN+rVV10": -5.33}, {"member": "B", "note": "From either of two starts, a single point for PBEsol's value kept under half the moments of the state that it repeats, so it may be another magnetic state's. From either of two starts, a single point for RPBE's value kept under half the moments of the state that it repeats, so it may be another magnetic state's. r²SCAN gave the host's atoms at the faces moments of up to 0.78 μB, though the crystal isn't a magnet. It tends to overstate metals' magnetism.", "r2SCAN": -2.79, "PBEsol": -2.81, "RPBE": -2.57, "r2SCAN+rVV10": -2.85}, {"member": "C", "note": "From either of two starts, a single point for PBEsol's value kept under half the moments of the state that it repeats, so it may be another magnetic state's. From either of two starts, a single point for RPBE's value kept under half the moments of the state that it repeats, so it may be another magnetic state's. r²SCAN gave the host's atoms at the faces moments of up to 0.74 μB, though the crystal isn't a magnet. It tends to overstate metals' magnetism.", "r2SCAN": -2.54, "PBEsol": -2.54, "RPBE": -2.39, "r2SCAN+rVV10": -2.58}, {"member": "N", "note": "From either of two starts, a single point for PBEsol's value kept under half the moments of the state that it repeats, so it may be another magnetic state's. From either of two starts, a single point for RPBE's value kept under half the moments of the state that it repeats, so it may be another magnetic state's. r²SCAN gave the host's atoms at the faces moments of up to 0.74 μB, though the crystal isn't a magnet. It tends to overstate metals' magnetism.", "r2SCAN": -2.75, "PBEsol": -2.8, "RPBE": -2.69, "r2SCAN+rVV10": -2.78}, {"member": "F", "note": "From either of two starts, a single point for PBEsol's value kept under half the moments of the state that it repeats, so it may be another magnetic state's. From either of two starts, a single point for RPBE's value kept under half the moments of the state that it repeats, so it may be another magnetic state's. r²SCAN gave the host's atoms at the faces moments of up to 0.74 μB, though the crystal isn't a magnet. It tends to overstate metals' magnetism.", "r2SCAN": -5.99, "PBEsol": -5.97, "RPBE": -6.07, "r2SCAN+rVV10": -5.97}], "agreement": {"margin": 0.03, "all methods": {"on_each_member's_sign": {"agree": 6, "disagree": 0}, "on_each_pair's_order": {"agree": 14, "disagree": 1}}, "PBEsol against r2SCAN": {"on_each_member's_sign": {"agree": 6, "disagree": 0}, "on_each_pair's_order": {"agree": 14, "disagree": 0, "too_close_to_tell": 1}, "mean_difference": 0.0417, "mean_absolute_difference_as_percent_of_the_mean_size": 1.9, "mean_absolute_difference_in_changes_between_members_as_percent_of_their_mean_size": 5.1}, "RPBE against r2SCAN": {"on_each_member's_sign": {"agree": 6, "disagree": 0}, "on_each_pair's_order": {"agree": 14, "disagree": 1}, "mean_difference": 0.0467, "mean_absolute_difference_as_percent_of_the_mean_size": 3.4, "mean_absolute_difference_in_changes_between_members_as_percent_of_their_mean_size": 7.8}, "r2SCAN+rVV10 against r2SCAN": {"on_each_member's_sign": {"agree": 6, "disagree": 0}, "on_each_pair's_order": {"agree": 15, "disagree": 0}, "mean_difference": -0.0117, "mean_absolute_difference_as_percent_of_the_mean_size": 0.9, "mean_absolute_difference_in_changes_between_members_as_percent_of_their_mean_size": 2.1}}}, {"quantity": "the change in the peak of the rigid traction, in per cent", "methods_and_checks": [{"for": ["H"], "about": "The work of separation is the energy to part the crystal at a cut, per unit area, and so is the sum of the two new faces' energies. The rigid one moves the two sides apart with no atom relaxed, and the traction is its slope with the opening. The relaxed work's change for each guest is the guest's energy on the new face less that in the crystal, which is the segregation energy in Rice and Wang's theory of embrittlement. A negative one weakens the crystal. The number of guests is fixed, as in a fast fracture, and every cell is neutral. r²SCAN relaxed a member in VASP 6.6.1 (a patched build), and any other functional is a single point on its structures, strained to its own lattice but for HSE06 and r²SCAN+rVV10. On the cases calculated so far, the main method passed its check against published measurements, most of them taken from abstracts or at second hand: against hydrogen's measured heats of adsorption on metals, less those of solution, the sign was right in 16 of 16. The size was off by 27% (0.19 eV) at the median of 16, and typically 1.3 times the measured one, and the order was right in 96% of the pairs whose measurements differ by over 30%."}, {"for": ["He", "B", "C", "N", "F"], "about": "The work of separation is the energy to part the crystal at a cut, per unit area, and so is the sum of the two new faces' energies. The rigid one moves the two sides apart with no atom relaxed, and the traction is its slope with the opening. The relaxed work's change for each guest is the guest's energy on the new face less that in the crystal, which is the segregation energy in Rice and Wang's theory of embrittlement. A negative one weakens the crystal. The number of guests is fixed, as in a fast fracture, and every cell is neutral. r²SCAN relaxed a member in VASP 6.6.1 (a patched build), and any other functional is a single point on its structures, strained to its own lattice but for HSE06 and r²SCAN+rVV10. Values of this sort haven't been checked against measurements."}], "members": [{"member": "H", "note": "From either of two starts, a single point for PBEsol's value kept under half the moments of the state that it repeats, so it may be another magnetic state's. From either of two starts, a single point for RPBE's value kept under half the moments of the state that it repeats, so it may be another magnetic state's. r²SCAN gave the host's atoms at the faces moments of up to 0.74 μB, though the crystal isn't a magnet. It tends to overstate metals' magnetism.", "r2SCAN": -6.8, "PBEsol": -5.8, "RPBE": -6.6, "r2SCAN+rVV10": -6.6}, {"member": "He", "note": "From either of two starts, a single point for PBEsol's value kept under half the moments of the state that it repeats, so it may be another magnetic state's. From either of two starts, a single point for RPBE's value kept under half the moments of the state that it repeats, so it may be another magnetic state's. r²SCAN gave the host's atoms at the faces moments of up to 0.74 μB, though the crystal isn't a magnet. It tends to overstate metals' magnetism. The guest has left the face and is nearly free. The forces there are under the relaxation's tolerance, so its height means little.", "r2SCAN": -26.7, "PBEsol": -25.2, "RPBE": -28.6, "r2SCAN+rVV10": -25.6}, {"member": "B", "note": "From either of two starts, a single point for PBEsol's value kept under half the moments of the state that it repeats, so it may be another magnetic state's. From either of two starts, a single point for RPBE's value kept under half the moments of the state that it repeats, so it may be another magnetic state's. r²SCAN gave the host's atoms at the faces moments of up to 0.78 μB, though the crystal isn't a magnet. It tends to overstate metals' magnetism.", "r2SCAN": -6.1, "PBEsol": -4.4, "RPBE": -4.9, "r2SCAN+rVV10": -6.0}, {"member": "C", "note": "From either of two starts, a single point for PBEsol's value kept under half the moments of the state that it repeats, so it may be another magnetic state's. From either of two starts, a single point for RPBE's value kept under half the moments of the state that it repeats, so it may be another magnetic state's. r²SCAN gave the host's atoms at the faces moments of up to 0.74 μB, though the crystal isn't a magnet. It tends to overstate metals' magnetism.", "r2SCAN": -6.4, "PBEsol": -4.5, "RPBE": -5.4, "r2SCAN+rVV10": -6.2}, {"member": "N", "note": "From either of two starts, a single point for PBEsol's value kept under half the moments of the state that it repeats, so it may be another magnetic state's. From either of two starts, a single point for RPBE's value kept under half the moments of the state that it repeats, so it may be another magnetic state's. r²SCAN gave the host's atoms at the faces moments of up to 0.74 μB, though the crystal isn't a magnet. It tends to overstate metals' magnetism.", "r2SCAN": -7.9, "PBEsol": -6.5, "RPBE": -7.9, "r2SCAN+rVV10": -7.6}, {"member": "F", "note": "From either of two starts, a single point for PBEsol's value kept under half the moments of the state that it repeats, so it may be another magnetic state's. From either of two starts, a single point for RPBE's value kept under half the moments of the state that it repeats, so it may be another magnetic state's. r²SCAN gave the host's atoms at the faces moments of up to 0.74 μB, though the crystal isn't a magnet. It tends to overstate metals' magnetism.", "r2SCAN": -28.4, "PBEsol": -26.9, "RPBE": -31.0, "r2SCAN+rVV10": -27.1}], "agreement": {"margin": 1.0, "all methods": {"on_each_member's_sign": {"agree": 6, "disagree": 0}, "on_each_pair's_order": {"agree": 11, "disagree": 0, "too_close_to_tell": 4}}, "PBEsol against r2SCAN": {"on_each_member's_sign": {"agree": 6, "disagree": 0}, "on_each_pair's_order": {"agree": 11, "disagree": 0, "too_close_to_tell": 4}, "mean_difference": 1.5, "mean_absolute_difference_as_percent_of_the_mean_size": 10.9, "mean_absolute_difference_in_changes_between_members_as_percent_of_their_mean_size": 3.1}, "RPBE against r2SCAN": {"on_each_member's_sign": {"agree": 6, "disagree": 0}, "on_each_pair's_order": {"agree": 12, "disagree": 0, "too_close_to_tell": 3}, "mean_difference": -0.35, "mean_absolute_difference_as_percent_of_the_mean_size": 8.4, "mean_absolute_difference_in_changes_between_members_as_percent_of_their_mean_size": 16.1}, "r2SCAN+rVV10 against r2SCAN": {"on_each_member's_sign": {"agree": 6, "disagree": 0}, "on_each_pair's_order": {"agree": 11, "disagree": 0, "too_close_to_tell": 4}, "mean_difference": 0.533, "mean_absolute_difference_as_percent_of_the_mean_size": 3.9, "mean_absolute_difference_in_changes_between_members_as_percent_of_their_mean_size": 5.1}}}]}